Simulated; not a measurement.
{"property": "nucleation of a metal on a surface: a small cluster, flat against heaped", "metal": "Zn", "atoms": 6, "substrate": "Ru(0001), with a quarter layer of O in hcp hollows (2×2)", "series": ["Zn clusters on Ru(0001), with a quarter layer of O in hcp hollows (2×2), by the number of atoms", "Clusters of 6 atoms on Ru(0001), with a quarter layer of O in hcp hollows (2×2), by the metal", "Clusters of 6 Zn atoms, by the substrate"], "slab": "The slab was cut from the bulk crystal, with 4 atomic layers. The lowest 2 are held at the bulk's places. Its cell has 68 atoms.", "method": "Plane-wave PAW DFT, with a dipole correction, a 3×3 k-mesh and 0.15 eV of Gaussian smearing, from which the energies are extrapolated to none. r²SCAN+rVV10 (cutoff 570 eV) chose the structures. RPBE (510 eV) and PBEsol (510 eV) relaxed those again wherever they give a value, with no wider search. All are on r²SCAN+rVV10's lattice. In the DFT code each final energy had a search for lower electronic states with collinear spins, which doesn't try every magnetic order. There is no spin–orbit, zero-point or thermal term, and no vibrations were calculated. The free atom is in each method's lowest state, which needn't be the real atom's.", "search": "The learned potentials PET-MAD-S v1.6.0 and PET-OMat-S v1.0.0 (with D3) and a third one relaxed 530 random, grown and altered starts, and any that split or came within 4.3 Å of its periodic image was dropped. r²SCAN+rVV10 at 450 eV on a 2×2 k-mesh shifted off Γ began to relax 24 of their low structures, and went on with 4, of which 3 had the full settings. A potential also chose some of the relaxations' steps, but every structure here ends on DFT's own forces (at most 0.06 eV/Å, or 0.08 in the other relaxed methods).", "definitions": "A cluster is heaped if an atom sits on top of others, or stands over 1.2 Å above one and clearly further from the slab, so an upright one counts. Any other is called flat, and can be tilted, puckered or even three-dimensional. Either may be a saddle. One under which a bond of the slab has parted counts apart, as reacted. Reactions, alloying and defects weren't searched for. But for their difference, the energies are of the lower of flat and heaped, and a positive binding is a gain.", "known_errors": "This method missed our own marks against measurements. In r²SCAN+rVV10, dimers' binding on metals had a median error of 47% (0.09 eV; always guessing the measured median gives 34%), too strong in 6 of 14, with the right sign in 10 of 11 changes over 0.1 eV. Lone atoms' binding, nearly all on metals, had a median error of 26% (0.53 eV; always guessing the measured median gives 15%), too strong in 21 of 26, with the right sign in 48 of 62 changes over 0.1 eV. Whether the flat cluster of six is the lower gave the observed wetting in 50 of 59 pairs, and wrongly said 'wets' in 9 and 'does not wet' in 0, while guessing that metals alone are wetted gets 50. No nitride, silica or passivated face was among these. A search of twice the effort from another seed, on 25 random pairs of this sort, ended over 0.1 eV lower for 8 of 129 structures and as much higher for 1 (by at most 1.2 eV, or 11% of that one's binding against free atoms). It found 6 forms that the first hadn't, and missed 3. With a denser mesh (and a metal one layer thicker) or a wider sheet, the binding per atom of 12 clusters of four against free atoms moved by at most 0.09 eV (2%). Heaped less flat moved by at most 0.11 eV (10% of its mean size), but for one case whose new search missed the lowest heap, by 2.0 eV.", "doubts": ["Some of these results are doubtful; see the notes after them."], "energies_eV": {"heaped less flat, for the whole cluster (positive if flat is lower)": {"r²SCAN+rVV10": 0.57, "RPBE": 0.42, "PBEsol": 0.55}, "binding per atom, against lone adatoms": {"r²SCAN+rVV10": 0.29, "RPBE": 0.14, "PBEsol": 0.24}, "binding of the last atom, against a lone adatom": {"r²SCAN+rVV10": 0.45, "RPBE": 0.22, "PBEsol": 0.35}, "energy per atom over the bulk metal": {"r²SCAN+rVV10": -0.08, "RPBE": -0.06, "PBEsol": -0.08}, "binding per atom, against free atoms": {"r²SCAN+rVV10": 1.77, "RPBE": 0.8, "PBEsol": 1.66}, "binding against two clusters, of 4 and 2 atoms": {"r²SCAN+rVV10": 0.46, "RPBE": 0.24, "PBEsol": 0.4}, "binding against two clusters, of 3 and 3 atoms": {"r²SCAN+rVV10": 0.74, "RPBE": 0.38, "PBEsol": 0.61}}, "agreement_on_the_sign": {"heaped less flat, for the whole cluster (positive if flat is lower)": "all 3 methods agree", "binding per atom, against lone adatoms": "all 3 methods agree"}, "reacted_over_the_lowest_intact_in_r²SCAN+rVV10_eV": -0.7, "structures_in_r²SCAN+rVV10": {"surface_cell_ang": [[10.79, 0.0], [-5.39, 9.34]], "flat": {"shape": "planar", "raised_atoms": 0, "distances_between_neighbours_ang": [2.53, 2.53, 2.53, 2.62, 2.62, 2.62], "each_atom's_nearest_in_the_slab_ang": ["Ru 2.50, Ru 2.64, Ru 2.67", "Ru 2.50, Ru 2.65, Ru 2.67", "Ru 2.62, Ru 2.65, Ru 2.71, O 2.92, O 3.00", "Ru 2.50, Ru 2.64, Ru 2.67, O 2.84", "Ru 2.62, Ru 2.65, Ru 2.71, O 2.92, O 3.00", "Ru 2.62, Ru 2.65, Ru 2.71, O 2.92, O 3.00"], "heights_over_the_clean_slab's_highest_atom_but_H_ang": [0.93, 0.93, 1.02, 0.93, 1.02, 1.02], "largest_move_of_a_slab_atom_but_H_ang": 0.14, "bader_charge_e": 1.41, "atoms'_Hirshfeld_moments_muB": [0.0, 0.0, 0.0, 0.0, 0.0, 0.0], "moment_of_the_cell_muB": 0.0, "work_function_eV": 4.28, "binding_within_the_cluster_lifted_off_and_frozen_eV": 1.06, "binding_of_that_frozen_cluster_to_the_slab_eV": 9.55, "distance_to_its_periodic_image_ang": 4.7, "atoms_from_its_middle_ang": ["Zn -3.82 -0.90 -0.05", "Zn 1.14 3.76 -0.05", "Zn 1.32 -0.74 0.05", "Zn 2.69 -2.86 -0.05", "Zn -0.02 1.51 0.04", "Zn -1.30 -0.77 0.04"], "nearest_slab_atoms_ang": ["Ru 2.70 -1.52 -2.16", "Ru -0.03 3.10 -2.16", "Ru -2.67 -1.57 -2.16", "Ru -0.01 -1.53 -2.11", "Ru -1.33 0.77 -2.11", "Ru 1.33 0.76 -2.11", "Ru 3.99 -3.95 -2.07", "Ru -5.42 -1.48 -2.07", "Ru 1.42 5.43 -2.07", "Ru 2.73 3.19 -2.10", "Ru -4.13 0.77 -2.10", "Ru 1.39 -3.96 -2.10", "O 5.39 -3.11 -0.88", "O 2.82 1.57 -0.92", "O -2.77 1.66 -0.92", "O -0.05 -3.23 -0.92"]}, "heaped": {"shape": "three-dimensional", "raised_atoms": 1, "distances_between_neighbours_ang": [2.51, 2.55, 2.63, 2.66, 2.66, 2.67, 2.68, 2.77, 2.94], "each_atom's_nearest_in_the_slab_ang": ["Ru 2.62, Ru 2.62, Ru 2.64, O 2.90, O 2.93", "Ru 2.62, Ru 2.68, Ru 2.69, O 2.79, O 3.01", "Ru 2.60, Ru 2.63, Ru 2.67, O 2.76, O 2.94", "Ru 2.62, Ru 2.63, Ru 2.68, O 2.80", "O 2.54, Ru 2.61, Ru 2.66", "O 2.13"], "heights_over_the_clean_slab's_highest_atom_but_H_ang": [0.96, 1.01, 0.97, 0.98, 1.05, 2.06], "largest_move_of_a_slab_atom_but_H_ang": 0.08, "bader_charge_e": 1.32, "atoms'_Hirshfeld_moments_muB": [0.0, 0.0, 0.0, 0.0, 0.0, 0.0], "moment_of_the_cell_muB": 0.0, "work_function_eV": 4.33, "binding_within_the_cluster_lifted_off_and_frozen_eV": 1.46, "binding_of_that_frozen_cluster_to_the_slab_eV": 8.59, "distance_to_its_periodic_image_ang": 5.6, "atoms_from_its_middle_ang": ["Zn 2.18 0.11 -0.21", "Zn 0.81 -2.14 -0.16", "Zn -1.70 -2.22 -0.20", "Zn 0.84 2.28 -0.19", "Zn -1.90 1.90 -0.12", "Zn -0.23 0.08 0.89"], "nearest_slab_atoms_ang": ["O -0.53 0.06 -1.22", "Ru -0.47 -3.04 -2.35", "Ru -3.18 1.63 -2.38", "Ru -0.49 1.71 -2.37", "Ru 2.23 1.64 -2.34", "Ru 0.92 -0.73 -2.38", "Ru 3.53 -0.75 -2.30", "Ru -1.95 -0.73 -2.35", "Ru -3.20 -2.97 -2.28", "Ru 0.80 3.95 -2.28", "Ru 2.23 -2.98 -2.27", "O 4.97 0.08 -1.14", "O -3.18 -4.60 -1.11", "Ru -1.77 3.94 -2.30", "O 2.22 -4.62 -1.13"]}, "reacted": {"shape": "planar", "distances_between_neighbours_ang": [2.5, 2.57, 2.65, 2.66, 2.72, 2.75, 2.9], "each_atom's_nearest_in_the_slab_ang": ["O 1.98", "Ru 2.51, Ru 2.64, Ru 2.68", "O 1.91", "O 1.90", "O 2.04", "Ru 2.46, Ru 2.61, Ru 2.61"], "heights_over_the_clean_slab's_highest_atom_but_H_ang": [1.02, 0.95, 1.01, 0.93, 1.03, 0.89], "slab_bonds_parted": {"O–Ru": 3}, "largest_move_of_a_slab_atom_but_H_ang": 2.39, "bader_charge_e": 2.4, "atoms'_Hirshfeld_moments_muB": [0.0, 0.0, 0.0, 0.0, 0.0, 0.0], "moment_of_the_cell_muB": 0.0, "work_function_eV": 4.46, "distance_to_its_periodic_image_ang": 5.1, "atoms_from_its_middle_ang": ["Zn 0.92 -0.21 0.05", "Zn 0.44 2.41 -0.02", "Zn -1.80 -0.09 0.04", "Zn -0.40 -2.62 -0.04", "Zn -2.13 2.39 0.06", "Zn 2.97 -1.88 -0.08"], "nearest_slab_atoms_ang": ["O -0.54 -1.09 1.06", "O -2.29 4.24 -0.78", "Ru 1.85 -1.21 -2.17", "Ru 0.51 -3.52 -2.19", "Ru 0.53 1.12 -2.17", "Ru -2.18 1.12 -2.17", "Ru 3.23 -3.52 -2.09", "Ru 4.52 -1.26 -2.09", "Ru -0.87 -1.21 -2.20", "Ru -0.79 3.49 -2.09", "Ru 1.79 3.44 -2.09", "Ru -3.62 3.44 -2.09", "Ru -2.19 -3.46 -2.07", "Ru -3.47 -1.26 -2.07", "O -2.18 -5.14 -0.95", "O -4.89 -0.41 -0.95"]}}, "lone_adatom": {"binding_against_the_free_atom_eV": {"r²SCAN+rVV10": 1.48, "RPBE": 0.66, "PBEsol": 1.43}, "in_r²SCAN+rVV10": {"each_atom's_nearest_in_the_slab_ang": ["Ru 2.46, Ru 2.70, Ru 2.70"], "heights_over_the_clean_slab's_highest_atom_but_H_ang": [0.92], "largest_move_of_a_slab_atom_but_H_ang": 0.07, "bader_charge_e": 0.33, "atoms'_Hirshfeld_moments_muB": [0.0], "moment_of_the_cell_muB": 0.0, "work_function_eV": 4.82}}, "free_atom's_unpaired_electrons": {"r²SCAN+rVV10": 0.0, "RPBE": 0.0, "PBEsol": 0.0}, "bulk_metal_cohesive_energy_eV": {"r²SCAN+rVV10": 1.69, "RPBE": 0.74, "PBEsol": 1.58}, "clean_slab_in_r²SCAN+rVV10": {"work_function_eV": 5.3}, "other_runs": "Those of the lone adatom, the clean slab and the other references are in this pair's record of two atoms, and each smaller cluster's in its own.", "notes_on_the_results": {"doubts": ["With 4, 5 and 6 Zn a learned potential gave a lower structure that came too near its periodic image, such as an endless chain, so a larger cell may hold a lower and longer shape.", "With 4, 5 and 6 Zn a reacted structure lies lower in r²SCAN+rVV10, so the intact ones that the energies use are only metastable.", "The clean slab is magnetic in r²SCAN+rVV10, which may be an artefact, and the energies there include whatever of that magnetism the metal quenches."]}, "run_times": ["relaxations with a learned potential, and not DFT, 5 runs (74 atoms): 1 to 32 s each on one shared H100.", "search for a cluster's structures on the learned potential PET-MAD-S v1.6.0 (74 atoms): 471 s on 8 vCPUs (AMD EPYC).", "search for a cluster's structures on the learned potential PET-OMat-S v1.0.0 (74 atoms): 340 s on 8 vCPUs (AMD EPYC).", "r²SCAN+rVV10 points of a first look at a cluster, in the DFT code, 11 runs (74 atoms): 10 to 19 s each on one H100.", "r²SCAN+rVV10 points of a first look at a cluster (first steps chosen on PET-OMat-S v1.0.0, corrected to them), in the DFT code, 7 runs (74 atoms): 15 to 20 s each on one H100.", "r²SCAN+rVV10 points of a first look at a cluster (first steps chosen on PET-MAD-S v1.6.0, corrected to them), in the DFT code, 6 runs (74 atoms): 18 to 23 s each on one H100.", "r²SCAN+rVV10 points that relax a cluster (first steps chosen on PET-OMat-S v1.0.0, corrected to them), in the DFT code (74 atoms): 23 s on one H100.", "r²SCAN+rVV10 points that relax a cluster, with the search for lower states (first steps chosen on PET-MAD-S v1.6.0, corrected to them), in the DFT code, 2 runs (74 atoms): 67 to 72 s each on one H100.", "r²SCAN+rVV10 points that relax a cluster, with the search for lower states, in the DFT code (74 atoms): 90 s on one H100.", "RPBE points that relax a cluster, with the search for lower states (first steps chosen on PET-MAD-S v1.6.0, corrected to them), in the DFT code, 2 runs (74 atoms): 31 to 42 s each on one H100.", "PBEsol points that relax a cluster, with the search for lower states (first steps chosen on PET-MAD-S v1.6.0, corrected to them), in the DFT code, 2 runs (74 atoms): 29 to 35 s each on one H100.", "r²SCAN+rVV10 single points of a cluster lifted off its slab, with the search for lower states, in the DFT code, 2 runs (6 atoms): 11 to 15 s each on one H100."]}